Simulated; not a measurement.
{"series": "Adsorption of water and the alcohols, ROH, on a free monolayer of MoS₂, beyond DFT", "what_changes": "the group R", "about": "These values are gathered from the members' own records, and the series may have further members that aren't given here. A pair of members is compared in the methods that have both. The methods disagree on it if two put it in opposite orders, each by more than any stated margin, and it's otherwise too close to tell if one is within that margin. Signs are counted likewise. A percentage is null where the mean size is within the margin. Agreement between methods doesn't show that they're right.", "quantities": [{"quantity": "adsorption energy, in eV", "methods_and_checks": ["Plane-wave PAW DFT, with one adsorbate in a periodic slab's cell. A learned potential proposed the poses, r²SCAN+rVV10 relaxed the best, and the other functionals took its lowest structure, which they relaxed again on metals and left as it was elsewhere, so another form may be lower in them. Each value is for the lowest structure found in which the adsorbate stays whole, counted from the clean slab and the free adsorbate, and is negative for binding. A member that reacted in every start, or in effect in its lowest structure, is missing. Reactions weren't searched for and no barrier was calculated, so a member with no remark on a lower product may be only metastable too. Members can also differ in their cell, as each one's coverage shows, and unlike surfaces in their slab's thickness and in how fully they're ended. The methods beyond DFT are single points on r²SCAN+rVV10's structures. The RPA takes the whole slab and PBEsol's orbitals, and rSE adds renormalised single excitations. A CCSD(T)-corrected value is RPA+rSE's on the slab, or failing that r²SCAN+rVV10's, plus CCSD(T)'s difference from it on a capped cluster."], "members": [{"member": "H2O", "note": "0.7 per nm²; no bond to the surface; in r²SCAN+rVV10 its class is unchecked against measurements; in RPA+rSE its class is unchecked against measurements; a value beyond DFT has a doubt", "RPA+rSE": -0.14, "RPA": -0.07, "r²SCAN+rVV10": -0.14, "rev-vdW-DF2": -0.13, "RPBE-D3": -0.14, "HSE06-D3": -0.16, "ωB97M-V": -0.14}, {"member": "MeOH", "note": "0.7 per nm²; no bond to the surface; in r²SCAN+rVV10 its class is unchecked against measurements; in RPA+rSE its class is unchecked against measurements", "RPA+rSE": -0.24, "RPA": -0.16, "r²SCAN+rVV10": -0.24, "rev-vdW-DF2": -0.22, "RPBE-D3": -0.22, "HSE06-D3": -0.27, "ωB97M-V": -0.26}, {"member": "EtOH", "note": "0.7 per nm²; no bond to the surface; in r²SCAN+rVV10 its class is unchecked against measurements; in RPA+rSE its class is unchecked against measurements", "RPA+rSE": -0.3, "RPA": -0.2, "r²SCAN+rVV10": -0.29, "rev-vdW-DF2": -0.28, "RPBE-D3": -0.3, "HSE06-D3": -0.35, "ωB97M-V": -0.33}], "agreement": {"margin": 0.05, "all methods": {"on_each_member's_sign": {"agree": 3, "disagree": 0}, "on_each_pair's_order": {"agree": 2, "disagree": 0, "too_close_to_tell": 1}}, "RPA against RPA+rSE": {"on_each_member's_sign": {"agree": 3, "disagree": 0}, "on_each_pair's_order": {"agree": 2, "disagree": 0, "too_close_to_tell": 1}, "mean_difference": 0.0833, "mean_absolute_difference_as_percent_of_the_mean_size": 36.8, "mean_absolute_difference_in_changes_between_members_as_percent_of_their_mean_size": 18.7}, "r²SCAN+rVV10 against RPA+rSE": {"on_each_member's_sign": {"agree": 3, "disagree": 0}, "on_each_pair's_order": {"agree": 2, "disagree": 0, "too_close_to_tell": 1}, "mean_difference": 0.00333, "mean_absolute_difference_as_percent_of_the_mean_size": 1.5, "mean_absolute_difference_in_changes_between_members_as_percent_of_their_mean_size": 6.3}, "rev-vdW-DF2 against RPA+rSE": {"on_each_member's_sign": {"agree": 3, "disagree": 0}, "on_each_pair's_order": {"agree": 3, "disagree": 0}, "mean_difference": 0.0167, "mean_absolute_difference_as_percent_of_the_mean_size": 7.4, "mean_absolute_difference_in_changes_between_members_as_percent_of_their_mean_size": 6.2}, "RPBE-D3 against RPA+rSE": {"on_each_member's_sign": {"agree": 3, "disagree": 0}, "on_each_pair's_order": {"agree": 3, "disagree": 0}, "mean_difference": 0.00667, "mean_absolute_difference_as_percent_of_the_mean_size": 2.9, "mean_absolute_difference_in_changes_between_members_as_percent_of_their_mean_size": 12.5}, "HSE06-D3 against RPA+rSE": {"on_each_member's_sign": {"agree": 3, "disagree": 0}, "on_each_pair's_order": {"agree": 3, "disagree": 0}, "mean_difference": -0.0333, "mean_absolute_difference_as_percent_of_the_mean_size": 14.7, "mean_absolute_difference_in_changes_between_members_as_percent_of_their_mean_size": 18.8}, "ωB97M-V against RPA+rSE": {"on_each_member's_sign": {"agree": 3, "disagree": 0}, "on_each_pair's_order": {"agree": 3, "disagree": 0}, "mean_difference": -0.0167, "mean_absolute_difference_as_percent_of_the_mean_size": 7.4, "mean_absolute_difference_in_changes_between_members_as_percent_of_their_mean_size": 18.8}}}]}